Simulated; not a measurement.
{"property": "nucleation of a metal on a surface: a small cluster, flat against heaped", "metal": "Rh", "atoms": 3, "substrate": "Cu(111)", "series": ["Rh clusters on Cu(111), by the number of atoms", "Clusters of 3 atoms on Cu(111), by the metal", "Clusters of 3 Rh atoms, by the substrate"], "slab": "The slab was cut from the bulk crystal, and its lowest 32 atoms are held. Its cell has 64 atoms.", "method": "Plane-wave PAW DFT in our DFT code, with a dipole correction, a 3×3 k-mesh and 0.15 eV of Gaussian smearing, from which the energies are extrapolated to none. r²SCAN+rVV10 (cutoff 450 eV) chose the structures. RPBE (420 eV) and PBEsol (420 eV) relaxed those again wherever they give a value, with no wider search. Each of these has its own lattice constant. In our DFT code each final energy had a search for lower electronic states with collinear spins, which doesn't try every magnetic order. There is no spin–orbit, zero-point or thermal term, and no vibrations were calculated. The free atom is in each method's lowest state, which needn't be the real atom's.", "search": "The learned potentials PET-MAD-S v1.6.0 and PET-OMat-S v1.0.0 (with D3) relaxed 200 random, grown and altered starts, and any that split or came within 4.3 Å of its periodic image was dropped. r²SCAN+rVV10 at 450 eV on a 2×2 k-mesh shifted off Γ began to relax 10 of their low structures, and went on with 5, of which 1 had the full settings. A potential also chose some of the relaxations' steps, but every structure here ends on DFT's own forces (at most 0.06 eV/Å, or 0.08 in the other relaxed methods).", "definitions": "A cluster is heaped if an atom sits on top of others, or stands over 1.2 Å above one and clearly further from the slab, so an upright one counts. Any other is called flat, and can be tilted, puckered or even three-dimensional. Either may be a saddle. One under which a bond of the slab has parted counts apart, as reacted. Reactions, alloying and defects weren't searched for. But for their difference, the energies are of the lower of flat and heaped, and a positive binding is a gain.", "known_errors": "This method missed our own marks against measurements. In r²SCAN+rVV10, dimers' binding on metals had a median error of 47% (0.09 eV; always guessing the measured median gives 34%), too strong in 6 of 14, with the right sign in 10 of 11 changes over 0.1 eV. Lone atoms' binding, nearly all on metals, had a median error of 26% (0.53 eV; always guessing the measured median gives 15%), too strong in 21 of 26, with the right sign in 48 of 62 changes over 0.1 eV. Whether the flat cluster of six is the lower gave the observed wetting in 50 of 59 pairs, and wrongly said 'wets' in 9 and 'does not wet' in 0, while guessing that metals alone are wetted gets 50. No nitride, silica or passivated face was among these. A search of twice the effort from another seed, on 25 random pairs of this sort, ended over 0.1 eV lower for 8 of 129 structures and as much higher for 1 (by at most 1.2 eV, or 11% of that one's binding against free atoms). It found 6 forms that the first hadn't, and missed 3. With a denser mesh (and a metal one layer thicker) or a wider sheet, the binding per atom of 12 clusters of four against free atoms moved by at most 0.09 eV (2%). Heaped less flat moved by at most 0.11 eV (10% of its mean size), but for one case whose new search missed the lowest heap, by 2.0 eV.", "energies_eV": {"binding per atom, against lone adatoms": {"r²SCAN+rVV10": 0.8, "RPBE": 0.7, "PBEsol": 0.83}, "binding of the last atom, against a lone adatom": {"r²SCAN+rVV10": 1.29, "RPBE": 1.19, "PBEsol": 1.45}, "energy per atom over the bulk metal": {"r²SCAN+rVV10": 1.52, "RPBE": 1.31, "PBEsol": 1.67}, "binding per atom, against free atoms": {"r²SCAN+rVV10": 4.27, "RPBE": 3.68, "PBEsol": 5.01}}, "agreement_on_the_sign": {"binding per atom, against lone adatoms": "all 3 methods agree"}, "forms_not_found": {"heaped": "Of the heaped structures that r²SCAN+rVV10 followed, 2 became flat."}, "structures_in_r²SCAN+rVV10": {"surface_cell_ang": [[10.07, 0.0], [5.04, 8.72]], "flat": {"shape": "planar", "raised_atoms": 0, "distances_between_neighbours_ang": [2.49, 2.49, 2.5], "each_atom's_nearest_in_the_slab_ang": ["Cu 2.37, Cu 2.54, Cu 2.72", "Cu 2.37, Cu 2.54, Cu 2.72", "Cu 2.37, Cu 2.54, Cu 2.72"], "heights_over_the_clean_slab's_highest_atom_but_H_ang": [1.94, 1.94, 1.94], "largest_move_of_a_slab_atom_but_H_ang": 0.24, "bader_charge_e": -0.39, "atoms'_Hirshfeld_moments_muB": [0.9, 0.9, 0.9], "moment_of_the_cell_muB": 3.0, "work_function_eV": 4.49, "binding_within_the_cluster_lifted_off_and_frozen_eV": 5.52, "binding_of_that_frozen_cluster_to_the_slab_eV": 7.28, "distance_to_its_periodic_image_ang": 8.0, "atoms_from_its_middle_ang": ["Rh 1.44 0.01 0.00", "Rh -0.71 -1.25 0.00", "Rh -0.73 1.24 0.00"], "nearest_slab_atoms_ang": ["Cu -1.31 2.29 -2.05", "Cu 2.64 -0.01 -2.05", "Cu -1.32 -2.28 -2.05", "Cu 0.00 0.00 -2.09", "Cu 1.22 2.12 -1.71", "Cu -2.45 0.00 -1.71", "Cu 1.22 -2.12 -1.71"]}}, "lone_adatom": {"binding_against_the_free_atom_eV": {"r²SCAN+rVV10": 3.47, "RPBE": 2.98, "PBEsol": 4.18}, "in_r²SCAN+rVV10": {"each_atom's_nearest_in_the_slab_ang": ["Cu 2.40, Cu 2.40, Cu 2.41"], "heights_over_the_clean_slab's_highest_atom_but_H_ang": [1.84], "largest_move_of_a_slab_atom_but_H_ang": 0.07, "bader_charge_e": -0.13, "atoms'_Hirshfeld_moments_muB": [1.1], "moment_of_the_cell_muB": 1.4, "work_function_eV": 4.55}}, "free_atom's_unpaired_electrons": {"r²SCAN+rVV10": 3.0, "RPBE": 3.0, "PBEsol": 3.0, "r²SCAN+rVV10 in VASP": 3.0}, "bulk_metal_cohesive_energy_eV": {"r²SCAN+rVV10": 5.79, "RPBE": 4.99, "PBEsol": 6.68}, "clean_slab_in_r²SCAN+rVV10": {"work_function_eV": 4.93}, "other_runs": "Those of the lone adatom, the clean slab and the other references are in this pair's record of two atoms, and each smaller cluster's in its own.", "run_times": ["search for a cluster's structures on the learned potential PET-MAD-S v1.6.0 (67 atoms): 586 s on 8 vCPUs (AMD EPYC).", "search for a cluster's structures on the learned potential PET-OMat-S v1.0.0 (67 atoms): 313 s on 8 vCPUs (AMD EPYC).", "r²SCAN+rVV10 points of a first look at a cluster (first steps chosen on PET-MAD-S v1.6.0, corrected to them), in our DFT code, 4 runs (67 atoms): 202 to 284 s each on 8 vCPUs (AMD EPYC).", "r²SCAN+rVV10 points of a first look at a cluster (first steps chosen on PET-OMat-S v1.0.0, corrected to them), in our DFT code, 6 runs (67 atoms): 228 to 330 s each on 8 vCPUs (AMD EPYC).", "r²SCAN+rVV10 points that relax a cluster (first steps chosen on PET-OMat-S v1.0.0, corrected to them), in our DFT code, 2 runs (67 atoms): 1,155 to 1,291 s each on 8 vCPUs (AMD EPYC).", "r²SCAN+rVV10 points that relax a cluster, with the search for lower states (first steps chosen on PET-OMat-S v1.0.0, corrected to them), in our DFT code (67 atoms): 376 s on 16 vCPUs (AMD EPYC).", "RPBE points that relax a cluster, with the search for lower states (first steps chosen on PET-OMat-S v1.0.0, corrected to them), in our DFT code (67 atoms): 385 s on 16 vCPUs (AMD EPYC).", "PBEsol points that relax a cluster, with the search for lower states (first steps chosen on PET-OMat-S v1.0.0, corrected to them), in our DFT code (67 atoms): 354 s on 16 vCPUs (AMD EPYC).", "r²SCAN+rVV10 single points of a cluster lifted off its slab, with the search for lower states, in our DFT code (3 atoms): 240 s on 8 vCPUs (AMD EPYC)."]}